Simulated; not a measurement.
{"material": "R-3m RbLaO₂(0001) on P-3m1 CaMg₂As₂(0001)", "family": "junctions of semiconductors and insulators", "design": {"substrate": "CaMg2As2", "film": "RbLaO2", "fit": 1}, "method": "One abrupt interface between two stoichiometric slabs in vacuum, at 0 K, with the film strained to the substrate. Indices are on the axes of each space group's standard setting. Each crystal was relaxed beforehand in r²SCAN+rVV10 in VASP. The learned potential PET-MAD ranked its faces and endings, and with D3 chose the arrangement, and but for magnetic metals and some other magnets set the film's thinning and inner displacements and each slab's far face, which DFT holds as they are. r²SCAN+rVV10 in our DFT code (PAW, 480 eV, dipole correction) relaxed up to 6 Å on each side of the interface, and the same atoms of each slab alone, for up to three pairs of endings. The values are those of the pair with the highest work of separation less the cost of its two cuts, which is the potential's less what the bare slabs gain in DFT. Band edges are those of the unstrained bulk crystals in HSE06, plus any spin–orbit shift from r²SCAN in VASP, lined up by the atoms' potentials in each slab's middle, and followed to the interface along any field there.", "check_against_measurements": {"summary": "The valence offsets were compared with published measurements on 103 pairs, whatever face was measured, and the conduction offsets on 40, many of them derived from measured gaps. They were 0.91 and 0.93 eV off (root mean square). Half of the valence offsets were within 0.38 eV, but 19 missed by over 1 eV, and the worst by 3.9 eV. Sorted afterwards, those with a face that is said to be made neutral by a partly filled plane, or with a warning of a field, did no better than predicting no change, and those with a gap of over 6 eV were about 1.2 eV off. The work and the dipole are unchecked. About a fifth of the library was added after this comparison: most of its magnets, ordered alloys and semimetals, every crystal of over 24 atoms, and those with Pr, Nd or a noble gas.", "properties": {"valence offset": {"bar": "missed, with a mean error in a change of 0.92 eV, against a bar of 0.35 and 1.76 for predicting no change", "least_change_taken_as_resolved": "0.95 eV"}, "conduction offset": {"bar": "missed, with a mean error in a change of 0.70 eV, against a bar of 0.35 and 1.42 for predicting no change", "least_change_taken_as_resolved": "0.95 eV"}}}, "known_limit": "Our DFT code often warns that a k-mesh, which is shifted off Γ, lacks the crystal's symmetry. For 107 bulk crystals with that warning, the HSE06 gaps were within 0.1 eV of VASP's. Its effect on the slabs is untested.", "warnings": ["Nothing tests how far the two crystals would react in time, or whether this interface could be grown. Other faces, endings or oxygen contents can give very different values."], "caution": "Some of these results are doubtful; see the notes after them.", "substrate": {"formula": "CaMg2As2", "space_group": "P-3m1", "lattice_lengths_A": [4.335, 4.335, 7.099], "face": "(0001)", "cells_in_the_ending": 1, "outer_planes_before_relaxing": "Mg, As at 0.8 Å, Ca at 2.6 Å", "on_the_relaxed_bare_face": "each element's outermost atom lies at a depth of 0.0 Å for Mg, 0.6 Å for As and 2.5 Å for Ca", "hse06_gap_eV": 1.84, "r2scan_rvv10_gap_without_spin_orbit_coupling_eV": 1.64, "spin_orbit_coupling_included": true, "bare_ionisation_energy_eV": 3.96, "bare_electron_affinity_eV": 2.11}, "film": {"formula": "RbLaO2", "space_group": "R-3m", "lattice_lengths_A": [3.722, 3.722, 19.47], "face": "(0001)", "cells_in_the_ending": 2, "outer_planes_before_relaxing": "Rb, O₂ at 2.1 Å", "on_the_relaxed_bare_face": "each element's outermost atom lies at a depth of 0.0 Å for Rb, 1.7 Å for O and 2.8 Å for La", "note": "The lattice lengths are the unstrained crystal's, and the bare levels the strained film's.", "hse06_gap_eV": 4.75, "r2scan_rvv10_gap_without_spin_orbit_coupling_eV": 3.78, "spin_orbit_coupling_included": true, "bare_ionisation_energy_eV": 2.34, "bare_electron_affinity_eV": -2.4}, "fit": "4 cells of RbLaO₂(0001) on 3 of CaMg₂As₂(0001), with [11-20] along [1-100], in 48.8 Å² and 93 atoms; the film is strained by +0.9% and +0.9% in the plane and −0.6% along its normal", "values": {"valence_offset_eV": 0.88, "conduction_offset_eV": 3.78, "work_of_separation_J_per_m2": 0.18, "shortest_distance_across_A": 3.61, "interface_dipole_eV": -0.73, "alignment": "staggered (type II), with the lower conduction edge in CaMg₂As₂ and the higher valence edge in RbLaO₂"}, "standard_errors": {}, "definitions": {"valence_offset_eV": "The film's valence edge less the substrate's.", "conduction_offset_eV": "The film's conduction edge less the substrate's.", "work_of_separation_J_per_m2": "The energy to part the interface into two relaxed slabs, with the film still strained.", "shortest_distance_across_A": "The shortest distance between an atom of the substrate and one of the film.", "interface_dipole_eV": "How far joining raises the film's levels against the substrate's, from where a common vacuum level puts them."}, "search": ["the learned potential PET-MAD, with D3's dispersion, relaxed 32 placings, and has a work of separation of 0.34 J/m² for this one", "CaMg₂As₂ ends, before relaxing and in one cell of its face, in Mg, As at 0.8 Å, Ca at 2.6 Å", "RbLaO₂(0001) is made neutral by a partly filled outer plane, and ends, before relaxing and in 2 cells of its face, in Rb, O₂ at 2.1 Å"], "other_endings": [], "bonding": "shortest distance across 3.61 Å (Rb–Mg, the film's atom first); contacts within 1.17 times their covalent radii and 0.7 Å of both atoms' shortest: Rb–Mg 8.2 per nm² at 3.61–4.16 Å, Rb–As 2.0 per nm² at 3.83 Å", "structure": {"cell_A": [[0.0, 7.509, 0.0], [-6.503, -3.755, 0.0], [0.0, 0.0, 56.0]], "symbols": "Mg As Ca As Mg Mg As Ca As Mg Mg As Ca As Mg Mg As Ca As Mg Mg As Ca As Mg Mg As Ca As Mg Mg As Ca As Mg Mg As Ca As Mg Mg As Ca As Mg Rb O O La La O O Rb Rb O O La La O O Rb Rb O O La La O O Rb Rb O O La La O O Rb Rb O O La La O O Rb Rb O O La La O O Rb", "substrate_atoms": 45, "positions_from_the_learned_potential_A": [[-2.17, 1.26, 7.55], [-4.34, 2.51, 8.17], [-4.33, 0.0, 10.0], [-2.17, 1.25, 11.75], [-4.34, 2.5, 12.57], [-2.17, 1.25, 14.47], [-4.34, 2.5, 15.29], [-4.34, -0.0, 17.07], [-2.17, 1.25, 18.85], [-4.34, 2.5, 19.67], [-2.17, 1.25, 21.57], [-4.34, 2.5, 22.45], [-4.33, -0.04, 24.11], [-2.18, 1.21, 26.02], [-4.33, 2.5, 26.33], [-4.34, -2.5, 7.55], [-0.0, 2.51, 8.17], [-6.5, -3.75, 10.0], [-4.34, 5.01, 11.75], [0.0, 2.5, 12.57], [-4.34, -2.5, 14.47], [0.0, 2.5, 15.29], [0.0, 0.0, 17.07], [-4.34, -2.5, 18.85], [0.0, 2.5, 19.67], [-4.34, -2.5, 21.57], [-0.0, 2.5, 22.43], [-0.04, -0.0, 24.09], [-4.34, -2.48, 26.1], [-0.06, 2.48, 26.5], [-0.0, 5.01, 7.55], [-2.17, -1.25, 8.17], [-2.16, 3.76, 10.0], [-6.5, 1.25, 11.75], [-2.17, 6.26, 12.57], [0.0, 5.01, 14.47], [-2.17, 6.26, 15.29], [-2.17, 3.75, 17.07], [0.0, 5.01, 18.85], [-2.17, 6.26, 19.67], [0.0, 5.01, 21.57], [-2.17, 6.25, 22.41], [-2.15, 3.78, 24.08], [-6.5, 1.23, 26.06], [-2.14, 6.23, 26.61], [-4.19, 0.3, 48.45], [-2.3, 0.3, 46.5], [-5.35, -1.58, 46.69], [-0.07, 4.05, 45.57], [-3.3, -1.58, 45.35], [-4.45, 0.3, 44.22], [-1.07, 2.18, 44.3], [-5.48, -1.57, 42.25], [-2.22, 0.3, 42.25], [-3.31, -1.57, 40.2], [-0.06, 4.06, 40.2], [-1.14, 5.94, 39.02], [-4.39, 0.31, 39.02], [-5.48, -1.57, 37.85], [-2.22, 0.31, 37.85], [-0.06, 4.06, 35.8], [-3.31, -1.57, 35.8], [-4.36, 0.31, 33.88], [-1.21, 5.94, 33.8], [-2.22, 0.31, 32.5], [-5.5, -1.56, 32.71], [-6.49, 0.31, 31.59], [-3.42, -1.56, 31.41], [-4.55, 0.32, 29.57], [-4.19, 4.06, 48.45], [-2.3, 4.05, 46.5], [-5.35, 2.18, 46.69], [-0.07, 0.3, 45.57], [-3.3, 2.18, 45.35], [-4.45, 4.05, 44.22], [-1.07, 5.93, 44.3], [-5.48, 2.18, 42.25], [-2.22, 4.06, 42.25], [-3.31, 2.18, 40.2], [-0.06, 0.3, 40.2], [-1.14, 2.18, 39.02], [-4.39, 4.06, 39.02], [-5.48, 2.18, 37.85], [-2.22, 4.06, 37.85], [-0.06, 0.3, 35.8], [-3.31, 2.18, 35.8], [-4.34, 4.07, 33.87], [-1.21, 2.19, 33.8], [-2.22, 4.07, 32.49], [-5.5, 2.19, 32.71], [-0.0, 0.31, 31.62], [-3.43, 2.19, 31.42], [-4.61, 4.09, 29.65]], "relaxed_positions_A": [[-2.17, 1.26, 7.55], [-4.34, 2.51, 8.17], [-4.33, 0.0, 10.0], [-2.17, 1.25, 11.75], [-4.34, 2.5, 12.57], [-2.17, 1.25, 14.47], [-4.34, 2.5, 15.29], [-4.34, 0.0, 17.07], [-2.17, 1.25, 18.85], [-4.34, 2.5, 19.67], [-2.17, 1.25, 21.57], [-4.34, 2.5, 22.4], [-4.33, -0.03, 24.16], [-2.17, 1.22, 25.97], [-4.32, 2.5, 26.5], [-4.34, -2.5, 7.55], [-0.0, 2.51, 8.17], [-6.5, -3.75, 10.0], [-4.34, 5.01, 11.75], [0.0, 2.5, 12.57], [-4.34, -2.5, 14.47], [0.0, 2.5, 15.29], [0.0, 0.0, 17.07], [-4.34, -2.5, 18.85], [0.0, 2.5, 19.67], [-4.34, -2.5, 21.57], [-0.0, 2.5, 22.39], [-0.02, 0.0, 24.16], [-4.34, -2.48, 26.03], [-0.05, 2.5, 26.65], [-0.0, 5.01, 7.55], [-2.17, -1.25, 8.17], [-2.16, 3.76, 10.0], [-6.5, 1.25, 11.75], [-2.17, 6.26, 12.57], [0.0, 5.01, 14.47], [-2.17, 6.26, 15.29], [-2.17, 3.75, 17.07], [0.0, 5.01, 18.85], [-2.17, 6.26, 19.67], [0.0, 5.01, 21.57], [-2.17, 6.26, 22.38], [-2.15, 3.77, 24.15], [-6.5, 1.24, 26.0], [-2.14, 6.25, 26.71], [-4.19, 0.31, 48.5], [-2.3, 0.31, 46.56], [-5.35, -1.57, 46.74], [-0.07, 4.06, 45.63], [-3.3, -1.57, 45.41], [-4.45, 0.31, 44.27], [-1.07, 2.18, 44.35], [-5.48, -1.56, 42.31], [-2.22, 0.31, 42.31], [-3.31, -1.56, 40.26], [-0.06, 4.07, 40.26], [-1.14, 5.94, 39.08], [-4.39, 0.31, 39.08], [-5.48, -1.56, 37.9], [-2.22, 0.31, 37.9], [-0.06, 4.07, 35.85], [-3.31, -1.56, 35.85], [-4.33, 0.31, 33.85], [-1.22, 5.94, 33.76], [-2.21, 0.32, 32.51], [-5.49, -1.56, 32.75], [-6.47, 0.31, 31.57], [-3.45, -1.56, 31.35], [-4.57, 0.33, 29.69], [-4.19, 4.07, 48.5], [-2.3, 4.06, 46.56], [-5.35, 2.19, 46.74], [-0.07, 0.31, 45.63], [-3.3, 2.19, 45.41], [-4.45, 4.06, 44.27], [-1.07, 5.94, 44.35], [-5.48, 2.19, 42.31], [-2.22, 4.07, 42.31], [-3.31, 2.19, 40.26], [-0.06, 0.31, 40.26], [-1.14, 2.19, 39.08], [-4.39, 4.07, 39.08], [-5.48, 2.19, 37.9], [-2.22, 4.07, 37.9], [-0.06, 0.31, 35.85], [-3.31, 2.19, 35.85], [-4.33, 4.07, 33.84], [-1.22, 2.2, 33.76], [-2.21, 4.07, 32.5], [-5.49, 2.19, 32.75], [0.01, 0.32, 31.59], [-3.45, 2.19, 31.38], [-4.61, 4.08, 29.73]], "largest_force_eV_per_A": 0.019}, "notes_on_the_results": {"warnings": ["Alone, the slab of RbLaO₂ has states deep in its gap, as a face that isn't fully reconstructed does. Its bare levels, the dipole and the work may therefore be far from a real surface's, and so may the line-up where the crystals hardly bond."]}, "run_times": ["structure search with the learned potential PET-MAD and D3 (93 atoms): 123 s on 16 vCPUs (AMD EPYC).", "r²SCAN+rVV10 potentials and edges of a bulk crystal in our DFT code, 2 runs (4 to 5 atoms): 8 s each on 16 vCPUs (AMD EPYC).", "HSE06 band edges of a bulk crystal in our DFT code, 2 runs (4 to 5 atoms): 8 s each on 16 vCPUs (AMD EPYC).", "r²SCAN+rVV10 relaxation of a slab in our DFT code, 3 runs (45 to 93 atoms): 45 to 618 s each on 16 vCPUs (AMD EPYC, Intel Xeon).", "r²SCAN+rVV10 single point of a slab in our DFT code, 3 runs (45 to 93 atoms): 44 to 395 s each on 16 vCPUs (Intel Xeon)."]}